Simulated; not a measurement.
{"title": "Diffusion of O through Ni, as an interstitial", "series": ["Light impurities in Ni, between the sites", "O in elemental metals, between the sites"], "method": "Plane-wave PAW DFT in VASP 6.6.1, in a neutral periodic cell of the ideal crystal, of fixed size, with no spin–orbit coupling. The crystal is treated as wholly ferromagnetic, even above its Curie point, and RPBE leads since r²SCAN overstates such metals' magnetism. No other magnetic order was tried. The learned potentials PET-MAD-S 1.6 and PET-OMAD-S 1.0 proposed structures and shaped the optimiser's steps, and give none of the values. RPBE relaxed them with quicker settings: a coarse 2×2×2 k-mesh, a smearing of 0.2 eV, a cutoff of 400 eV, and softer PAW datasets, some with fewer semicore shells. Those also gave the guest's force constants, by central differences with the host held still. Its final energies are single points at 500 eV, with the recommended or harder datasets, on a 6×6×6 mesh in the coarse mesh's density (Harris's energy), extrapolated from a smearing of 0.1 eV to none. For those each structure was given any symmetry that it had within 0.1 Å, and stretched to those datasets' lattice, which was relaxed at 800 eV. r²SCAN and PBEsol gave single points at those structures on the coarse mesh, stretched to each one's own lattice, and take RPBE's correction for the mesh and its force constants. Each relaxed its own gases and elements.", "search": "Between them the potentials found 10 forms and tried 67 paths. RPBE's runs on those that could matter numbered 5 for single points, 2 for relaxations and 1 for searches for saddles. Each new saddle that converged was followed down to its ends. Twenty random cases were searched again, harder and from another seed but with the same potentials. They gave no path that was over 0.02 eV (1%) lower. The guest may push out a host atom that stays near, but the crystal has no other defect. In a real film, grain boundaries are often much faster than the lattice.", "definitions": "A migration barrier is the highest saddle of the lowest path found on which the guest can travel without end in those directions, over its lowest form. Directions are on the conventional cell's three axes. The diffusivity is a lone interstitial's, from harmonic transition-state theory for each hop found, summed over the crystal's network of them. It counts only the guest's own vibrations, and leaves out the host's, tunnelling, recrossing, expansion, melting and changes of phase. The theory fails where a barrier is under a few kT, and an error of 0.1 eV is 0.75 decades at 400 °C. The activation energy and D₀ are those of the tangent to ln D against 1/kT. The permeability is the interstitials' steady flux times a film's thickness, with 1 bar of each named gas on one side and no guest on the other. It assumes a dilute solution, surfaces in equilibrium with the gases, and that no compound of the guest forms, so under a reactive gas it's only a coefficient, to be scaled down to the guest's real activity. A relaxation volume is the defect's swelling of the crystal at a fixed shape: the rise in the cell's pressure times its volume, over the bulk modulus for an even scaling of the perfect crystal. A free crystal's can differ much where the crystal is anisotropic or its atoms shift under pressure, and a small one even in sign. The strain energy is roughly what the even swelling would release, and hasn't been taken off.", "known_errors": "The main method was set against measurements of B, C, N or O in metals, few of which are the metals of chips: 17 activation energies were off by 11% on average (0.16 eV, at worst 0.59, and 8 too high), and their changes between hosts by 43%, with the right sign in 26 of the 27 large ones; 14 diffusivities were off by 1.3 decades on average (at worst 2.8, and 2 too high). That missed our marks for the diffusivities. Any other quantity here is unchecked. In tests, a still finer mesh moved barriers by up to 0.04 eV (3%) in eight cases, harder datasets at 600 eV by up to 0.01 eV (1%) in six, and a self-consistent density by as much in five. The fine mesh's own correction can be 0.2 eV (about 10%), so the path that the coarse one chose may not be quite the lowest. The cell's size wasn't tested. Relaxation volumes come from the coarse mesh, and were up to 12% off for five interstitials, and probably about 20% for copper's vacancy, though one doubtful test gave 50%. A hop that seemed to lie well under the highest had only one single point, which can miss its top.", "host": {"name": "Ni", "structure": "face-centred cubic", "space_group": "Fm-3m (225)", "RPBE lattice constants, Å": [3.554, 3.554, 3.554], "RPBE bulk modulus, under a uniform stretch with no relaxation, GPa": 175, "supercell": "108 sites, about 10 Å or more from their images", "moment, μB per atom": {"RPBE": 0.66, "r²SCAN": 0.73, "PBEsol": 0.61}}, "traps": "In RPBE, a vacancy binds this guest by 1.20 eV. Such traps lower the effective diffusivity, but not the steady permeation by interstitials.", "values": {"migration barrier in all three dimensions, eV": {"static": {"RPBE": 0.61, "r²SCAN": 0.57, "PBEsol": 0.81}, "with zero-point energies": {"RPBE": 0.61, "r²SCAN": 0.56, "PBEsol": 0.8}}, "agreement": "RPBE, r²SCAN and PBEsol put the lowest static barrier from 0.57 to 0.81 eV, a spread of 39% of RPBE's value. Only RPBE is at its own minimum and saddle, which may explain part of that.", "diffusivity": {"log₁₀ D, with D in m²/s": {"100 °C": {"RPBE": -14.7, "r²SCAN": -14.0, "PBEsol": -17.3}, "400 °C": {"RPBE": -11.0, "r²SCAN": -10.6, "PBEsol": -12.4}, "800 °C": {"RPBE": -9.3, "r²SCAN": -9.0, "PBEsol": -10.2}}, "activation energy at 400 °C, eV": {"RPBE": 0.62, "r²SCAN": 0.57, "PBEsol": 0.81}, "log₁₀ D₀ at 400 °C, with D₀ in m²/s": {"RPBE": -6.4, "r²SCAN": -6.4, "PBEsol": -6.4}}, "log₁₀ of the permeability, in atoms m⁻¹ s⁻¹": {"under O₂": {"100 °C": {"RPBE": -2.3, "r²SCAN": 1.3, "PBEsol": 0.5}, "400 °C": {"RPBE": 6.8, "r²SCAN": 8.8, "PBEsol": 8.3}, "800 °C": {"RPBE": 11.0, "r²SCAN": 12.3, "PBEsol": 11.9}}, "under H₂O and H₂": {"100 °C": {"RPBE": -29.0, "r²SCAN": -27.0, "PBEsol": -29.9}, "400 °C": {"RPBE": -6.9, "r²SCAN": -5.8, "PBEsol": -7.4}, "800 °C": {"RPBE": 3.5, "r²SCAN": 4.2, "PBEsol": 3.2}}}}, "the lowest form, in RPBE": {"form": "The guest lies 1.78 Å from the nearest site, which is one of Ni.", "guest's nearest atoms' distances, Å": {"Ni": [1.92, 1.92, 1.92, 1.92, 1.92, 1.92]}, "guest's Bader charge, e": -1.03, "guest's Bader volume, Å³": 7.5, "guest's moment, μB": 0.16, "change in the cell's moment, μB": -0.5, "quanta of the guest's vibrations, meV": [51, 51, 51], "relaxation volume, Å³": 10.5, "strain energy of the fixed cell, eV": 0.05, "atoms around the guest (x y z from it, Å)": "Ni 0.00 0.00 -1.92; Ni 0.00 0.00 1.92; Ni -1.92 0.00 0.00; Ni 1.92 0.00 0.00; Ni 0.00 -1.92 0.00; Ni 0.00 1.92 0.00; Ni -1.81 -1.81 -1.81; Ni -1.81 1.81 -1.81; Ni 1.81 -1.81 -1.81; Ni 1.81 1.81 -1.81; Ni -1.81 -1.81 1.81; Ni -1.81 1.81 1.81; Ni 1.81 -1.81 1.81; Ni 1.81 1.81 1.81"}, "the highest saddle for travel in all three dimensions, in RPBE": {"on a hop in which": "the guest moves 1.09 Å", "form": "The guest lies 1.47 Å from the nearest site, which is one of Ni.", "guest's nearest atoms' distances, Å": {"Ni": [1.8, 1.8, 1.8, 2.25]}, "guest's Bader charge, e": -0.96, "guest's Bader volume, Å³": 8.0, "guest's moment, μB": 0.16, "change in the cell's moment, μB": -0.4, "quanta of the guest's vibrations across the path, meV": [69, 70], "relaxation volume, Å³": 12.3, "strain energy of the fixed cell, eV": 0.07, "atoms around the guest (x y z from it, Å)": "Ni 1.59 0.59 0.59; Ni -0.59 -1.59 0.59; Ni -0.59 0.59 -1.59; Ni 1.30 -1.30 -1.30; Ni -0.46 0.46 2.29; Ni -2.29 0.46 0.46; Ni -0.46 2.29 0.46; Ni 1.34 -1.34 2.26; Ni -2.26 -1.34 -1.34; Ni 1.34 2.26 -1.34; Ni 1.33 0.48 -3.13; Ni -0.48 -1.33 -3.13; Ni 3.13 -1.33 0.48; Ni 1.33 -3.13 0.48; Ni 3.13 0.48 -1.33; Ni -0.48 -3.13 -1.33; Ni -2.28 -1.35 2.28; Ni 1.35 2.28 2.28; Ni -2.28 2.28 -1.35"}, "path": {"about": "These hops can be repeated without end, with any steps between forms that differ by under 0.35 Å, which are taken to have no barrier and aren't listed. Energies here are RPBE's with the quicker settings, which can be 0.1 eV or more off, over form A, which is the lowest. A form with no energy wasn't fully relaxed in DFT, and its shape may be a learned potential's.", "forms": {"A": {"energy, eV": 0.0, "form": "The guest lies 1.78 Å from the nearest site, which is one of Ni.", "guest's nearest atoms' distances, Å": {"Ni": [1.92, 1.92, 1.92, 1.92, 1.92, 1.92]}}, "B": {"energy, eV": null, "form": "The guest lies 1.56 Å from the nearest site, which is one of Ni.", "guest's nearest atoms' distances, Å": {"Ni": [1.81, 1.81, 1.81, 2.13, 2.13, 2.13]}}, "C": {"energy, eV": 0.17, "form": "The guest lies 1.54 Å from the nearest site, which is one of Ni.", "guest's nearest atoms' distances, Å": {"Ni": [1.8, 1.8, 1.8, 1.8]}}}, "hops": [{"from": "A", "to": "B", "top, eV": null, "note": "No saddle was shown to join these forms. The path is a learned potential's or a straight one, which DFT checked only by single points."}, {"from": "B", "to": "C", "in which": "the guest moves 1.09 Å", "top, eV": 0.66}, {"from": "C", "to": "B", "in which": "the guest moves 1.09 Å", "top, eV": 0.66}, {"from": "B", "to": "A", "top, eV": null, "note": "No saddle was shown to join these forms. The path is a learned potential's or a straight one, which DFT checked only by single points."}]}, "run_times": ["a perfect crystal, relaxed in r²SCAN in VASP, 2 runs (1 atoms): 64 to 125 s each on 32 vCPUs (AMD EPYC).", "a perfect crystal, relaxed in PBEsol in VASP, 2 runs (1 atoms): 43 to 77 s each on 32 vCPUs (AMD EPYC, Intel Xeon).", "a perfect crystal, relaxed in RPBE in VASP, 3 runs (1 atoms): 54 to 93 s each on 32 vCPUs (AMD EPYC).", "a reference gas, relaxed in r²SCAN in VASP, with its vibrations, 3 runs (2 to 3 atoms): 197 to 478 s each on 16 vCPUs (AMD EPYC).", "a reference gas, relaxed in PBEsol in VASP, with its vibrations, 3 runs (2 to 3 atoms): 195 to 297 s each on 16 vCPUs (AMD EPYC, Intel Xeon).", "a reference gas, relaxed in RPBE in VASP, with its vibrations, 3 runs (2 to 3 atoms): 90 to 297 s each on 16 vCPUs (AMD EPYC, Intel Xeon).", "single points in RPBE in VASP, with Bader charges by critic2, and RPBE's levels on the fine mesh, 3 runs (108 to 109 atoms): 2,336 to 4,515 s each on 32 vCPUs (AMD EPYC, Intel Xeon).", "a r²SCAN single point in VASP, on the coarse mesh, 3 runs (108 to 109 atoms): 4,050 to 7,256 s each on 16 vCPUs (AMD EPYC).", "a PBEsol single point in VASP, on the coarse mesh, 3 runs (108 to 109 atoms): 1,425 to 2,406 s each on 16 vCPUs (AMD EPYC, Intel Xeon).", "a search for forms and paths with the learned potential PET-MAD-S 1.6, which only proposes structures (109 atoms): 1,786 s on 8 vCPUs (AMD EPYC).", "a search for forms and paths with the learned potential PET-OMAD-S 1.0, which only proposes structures (109 atoms): 545 s on 8 vCPUs (AMD EPYC).", "the choice of the next runs, with any further paths from the learned potential PET-MAD-S 1.6, 3 runs: 2 to 3 s each on 4 vCPUs (AMD EPYC, Intel Xeon).", "a RPBE single point in VASP, to screen a proposed structure, 5 runs (109 atoms): 1,512 to 1,700 s each on 16 vCPUs (AMD EPYC, Intel Xeon).", "a RPBE relaxation in VASP, with the guest's force constants, 2 runs (109 atoms): 2,380 to 3,444 s each on 32 vCPUs (AMD EPYC, Intel Xeon).", "a RPBE search for a saddle in VASP, with the guest's force constants and a descent to its ends (109 atoms): 7,562 s on 32 vCPUs (AMD EPYC)."]}